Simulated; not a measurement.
{"material": "Pnma GeS(001) on R3m GeTe(11-20)", "family": "junctions of semiconductors and insulators", "design": {"substrate": "GeTe", "film": "GeS", "fit": 1}, "method": "One abrupt interface between two stoichiometric slabs in vacuum, at 0 K, with the film strained to the substrate. Indices are on the axes of each space group's standard setting. Each crystal was relaxed beforehand in r²SCAN+rVV10 in VASP. The learned potential PET-MAD ranked its faces and endings, and with D3 chose the arrangement, and but for magnetic metals and some other magnets set the film's thinning and inner displacements and each slab's far face, which DFT holds as they are. r²SCAN+rVV10 in our DFT code (PAW, 480 eV, dipole correction) relaxed up to 6 Å on each side of the interface, and the same atoms of each slab alone, for up to three pairs of endings. The values are those of the pair with the highest work of separation less the cost of its two cuts, which is the potential's less what the bare slabs gain in DFT. Band edges are those of the unstrained bulk crystals in HSE06, plus any spin–orbit shift, lined up by the atoms' potentials in each slab's middle, and followed to the interface along any field there. The spin–orbit shifts of GeTe are HSE06's own, on that build. They're how far the whole zone's edges move, against the mean potential, when the coupling is turned on. The spin–orbit shifts of GeS are from r²SCAN in VASP.", "check_against_measurements": {"summary": "The valence offsets were compared with published measurements on 103 pairs, whatever face was measured, and the conduction offsets on 40, many of them derived from measured gaps. They were 0.91 and 0.93 eV off (root mean square). Half of the valence offsets were within 0.38 eV, but 19 missed by over 1 eV, and the worst by 3.9 eV. Sorted afterwards, those with a face that is said to be made neutral by a partly filled plane, or with a warning of a field, did no better than predicting no change, and those with a gap of over 6 eV were about 1.2 eV off. The work and the dipole are unchecked. About a fifth of the library was added after this comparison: most of its magnets, ordered alloys and semimetals, every crystal of over 24 atoms, and those with Pr, Nd or a noble gas.", "properties": {"valence offset": {"bar": "missed, with a mean error in a change of 0.92 eV, against a bar of 0.35 and 1.76 for predicting no change", "least_change_taken_as_resolved": "0.95 eV"}, "conduction offset": {"bar": "missed, with a mean error in a change of 0.70 eV, against a bar of 0.35 and 1.42 for predicting no change", "least_change_taken_as_resolved": "0.95 eV"}}}, "known_limit": "Our DFT code often warns that a k-mesh, which is shifted off Γ, lacks the crystal's symmetry. For 107 bulk crystals with that warning, the HSE06 gaps were within 0.1 eV of VASP's. Its effect on the slabs is untested.", "warnings": ["Nothing tests how far the two crystals would react in time, or whether this interface could be grown. Other faces, endings or oxygen contents can give very different values."], "caution": "Some of these results are doubtful; see the notes after them.", "substrate": {"formula": "GeTe", "space_group": "R3m", "lattice_lengths_A": [4.177, 4.177, 10.751], "face": "(11-20)", "cells_in_the_ending": 1, "outer_planes_before_relaxing": "GeTe, GeTe at 2.1 Å", "on_the_relaxed_bare_face": "each element's outermost atom lies at a depth of 0.0 Å for Te and 0.2 Å for Ge", "hse06_gap_eV": 0.6, "r2scan_rvv10_gap_without_spin_orbit_coupling_eV": 0.55, "spin_orbit_coupling_included": true, "bare_ionisation_energy_eV": 4.65, "bare_electron_affinity_eV": 4.05}, "film": {"formula": "GeS", "space_group": "Pnma", "lattice_lengths_A": [10.519, 3.602, 4.409], "face": "(001)", "cells_in_the_ending": 1, "outer_planes_before_relaxing": "Ge, S₂ at 1.6 Å, Ge at 2.2 Å", "on_the_relaxed_bare_face": "each element's outermost atom lies at a depth of 0.0 Å for Ge and 1.2 Å for S", "note": "The lattice lengths are the unstrained crystal's, and the bare levels the strained film's.", "hse06_gap_eV": 1.69, "r2scan_rvv10_gap_without_spin_orbit_coupling_eV": 1.3, "spin_orbit_coupling_included": true, "bare_ionisation_energy_eV": 5.12, "bare_electron_affinity_eV": 3.43}, "fit": "2 cells of GeS(001) on 3 of GeTe(11-20), with [010] along [1-100], in 77.8 Å² and 146 atoms; the film is strained by +2.2% and +0.4% in the plane and −0.8% along its normal", "values": {"valence_offset_eV": -0.4, "conduction_offset_eV": 0.69, "work_of_separation_J_per_m2": 0.33, "shortest_distance_across_A": 2.64, "interface_dipole_eV": 0.07, "alignment": "straddling (type I), with the lower conduction edge in GeTe and the higher valence edge in GeTe"}, "standard_errors": {}, "definitions": {"valence_offset_eV": "The film's valence edge less the substrate's.", "conduction_offset_eV": "The film's conduction edge less the substrate's.", "work_of_separation_J_per_m2": "The energy to part the interface into two relaxed slabs, with the film still strained.", "shortest_distance_across_A": "The shortest distance between an atom of the substrate and one of the film.", "interface_dipole_eV": "How far joining raises the film's levels against the substrate's, from where a common vacuum level puts them."}, "search": ["the learned potential PET-MAD, with D3's dispersion, relaxed 32 placings, and has a work of separation of 0.32 J/m² for this one", "GeTe ends, before relaxing and in one cell of its face, in GeTe, GeTe at 2.1 Å", "GeS ends, before relaxing and in one cell of its face, in Ge, S₂ at 1.6 Å, Ge at 2.2 Å"], "other_endings": [], "bonding": "shortest distance across 2.64 Å (Ge–Te, the film's atom first); contacts within 1.17 times their covalent radii and 0.7 Å of both atoms' shortest: Ge–Te 1.3 per nm² at 2.64 Å, Ge–Ge 2.6 per nm² at 2.66–2.68 Å", "structure": {"cell_A": [[-4.039, 6.002, 0.0], [-8.92, -6.002, 0.0], [0.0, 0.0, 60.48]], "symbols": "Ge Te Ge Te Ge Te Ge Te Ge Te Ge Te Ge Te Ge Te Ge Te Ge Te Ge Te Ge Te Ge Te Ge Te Ge Te Ge Te Ge Te Ge Te Ge Te Ge Te Ge Te Ge Te Ge Te Ge Te Ge Te Ge Te Ge Te Ge Te Ge Te Ge Te Ge Te Ge Te Ge Te Ge S S Ge Ge S S Ge Ge S S Ge Ge S S Ge Ge S S Ge Ge S S Ge Ge S S Ge Ge S S Ge Ge S S Ge Ge S S Ge Ge S S Ge Ge S S Ge Ge S S Ge Ge S S Ge Ge S S Ge Ge S S Ge Ge S S Ge Ge S S Ge Ge S S Ge Ge S S Ge", "substrate_atoms": 66, "positions_from_the_learned_potential_A": [[-0.3, 0.07, 7.96], [-4.53, 2.76, 7.7], [-6.56, 2.94, 9.58], [-2.52, -0.22, 9.77], [-0.09, 0.08, 12.04], [-4.5, 2.79, 11.96], [-6.36, 2.99, 14.03], [-2.47, -0.21, 14.03], [-4.06, 5.99, 16.11], [-4.49, 2.79, 16.11], [-6.36, 2.99, 18.2], [-2.47, -0.21, 18.2], [-4.06, 5.99, 20.29], [-4.49, 2.79, 20.29], [-6.36, 2.99, 22.38], [-2.47, -0.21, 22.38], [-4.03, 5.98, 24.46], [-4.52, 2.8, 24.47], [-6.49, 2.85, 26.65], [-2.35, -0.26, 26.57], [-0.22, 0.1, 28.52], [-4.51, 2.67, 28.67], [-8.94, 0.07, 7.96], [-9.13, -3.24, 7.7], [-2.24, 2.94, 9.58], [-11.16, -0.22, 9.77], [-8.73, 0.08, 12.04], [-9.1, -3.21, 11.96], [-2.04, 2.99, 14.03], [-11.11, -0.21, 14.03], [-8.66, -0.01, 16.11], [-9.09, -3.21, 16.11], [-2.04, 2.99, 18.2], [-11.11, -0.21, 18.2], [-8.66, -0.01, 20.29], [-9.09, -3.21, 20.29], [-2.04, 2.99, 22.38], [-11.11, -0.21, 22.38], [-8.71, 0.06, 24.48], [-9.08, -3.22, 24.45], [-10.88, -3.03, 26.61], [-11.14, -0.18, 26.61], [-8.28, 0.28, 29.06], [-9.07, -3.19, 28.65], [-4.62, 0.07, 7.96], [-8.85, 2.76, 7.7], [-6.84, -3.07, 9.58], [-6.84, -0.22, 9.77], [-4.41, 0.08, 12.04], [-4.78, -3.21, 11.96], [-6.64, -3.01, 14.03], [-6.79, -0.21, 14.03], [-4.34, -0.01, 16.11], [-8.81, 2.79, 16.11], [-6.64, -3.01, 18.2], [-6.79, -0.21, 18.2], [-4.34, -0.01, 20.29], [-4.77, -3.21, 20.29], [-6.64, -3.01, 22.38], [-6.79, -0.21, 22.38], [-4.39, 0.04, 24.38], [-4.78, -3.2, 24.45], [-6.87, -3.12, 26.74], [-6.85, -0.2, 26.69], [-4.33, -0.19, 28.36], [-4.89, -3.12, 28.64], [-9.47, -0.7, 52.78], [-9.29, -2.75, 51.51], [-7.76, 0.46, 51.53], [-2.38, 1.9, 51.04], [-6.97, -1.19, 49.92], [-3.18, 3.55, 49.46], [-4.99, 0.14, 49.4], [-10.12, -1.13, 48.74], [-5.73, 1.82, 47.82], [-9.41, -2.83, 47.16], [-7.68, 0.52, 47.09], [-2.45, 1.84, 46.55], [-6.91, -1.15, 45.5], [-3.22, 3.51, 44.95], [-4.94, 0.19, 44.9], [-10.17, -1.15, 44.35], [-5.71, 1.85, 43.31], [-9.4, -2.82, 42.77], [-7.68, 0.52, 42.72], [-2.45, 1.84, 42.17], [-6.91, -1.15, 41.12], [-3.22, 3.51, 40.58], [-4.94, 0.19, 40.53], [-10.17, -1.15, 39.98], [-5.71, 1.85, 38.94], [-9.4, -2.82, 38.39], [-7.68, 0.52, 38.35], [-2.45, 1.84, 37.8], [-6.91, -1.15, 36.75], [-3.21, 3.52, 36.2], [-4.94, 0.17, 36.12], [-10.17, -1.16, 35.49], [-5.67, 1.86, 34.52], [-9.4, -2.87, 33.94], [-7.68, 0.51, 33.87], [-2.54, 1.93, 33.33], [-6.95, -1.23, 32.34], [-3.17, 3.55, 31.82], [-4.97, 0.21, 31.75], [-6.26, 1.49, 30.23], [-7.45, -3.7, 52.78], [-11.31, 0.25, 51.51], [-5.74, -2.54, 51.53], [-4.4, 4.9, 51.04], [-8.99, 1.81, 49.92], [-1.16, 0.54, 49.46], [-7.01, 3.14, 49.4], [-8.1, -4.13, 48.74], [-3.71, -1.18, 47.82], [-11.42, 0.17, 47.16], [-5.66, -2.48, 47.09], [-4.47, 4.85, 46.55], [-8.93, 1.85, 45.5], [-1.2, 0.51, 44.95], [-6.96, 3.19, 44.9], [-8.15, -4.15, 44.35], [-3.69, -1.15, 43.31], [-11.42, 0.18, 42.77], [-5.66, -2.48, 42.72], [-4.47, 4.85, 42.17], [-8.93, 1.85, 41.12], [-1.2, 0.51, 40.58], [-6.96, 3.19, 40.53], [-8.15, -4.15, 39.98], [-3.69, -1.15, 38.94], [-11.42, 0.18, 38.39], [-5.66, -2.48, 38.35], [-4.47, 4.85, 37.8], [-8.93, 1.85, 36.75], [-1.21, 0.5, 36.22], [-6.96, 3.17, 36.12], [-8.16, -4.18, 35.55], [-3.64, -1.13, 34.55], [-11.47, 0.19, 33.94], [-5.66, -2.49, 33.91], [-4.45, 4.74, 33.32], [-9.0, 1.84, 32.34], [-1.32, 0.45, 31.72], [-6.94, 3.16, 31.74], [-3.02, -0.68, 30.63]], "relaxed_positions_A": [[-0.3, 0.07, 7.96], [-4.53, 2.76, 7.7], [-6.56, 2.94, 9.58], [-2.52, -0.22, 9.77], [-0.09, 0.08, 12.04], [-4.5, 2.79, 11.96], [-6.36, 2.99, 14.03], [-2.47, -0.21, 14.03], [-4.06, 5.99, 16.11], [-4.49, 2.79, 16.11], [-6.36, 2.99, 18.2], [-2.47, -0.21, 18.2], [-4.06, 5.99, 20.29], [-4.49, 2.79, 20.29], [-6.36, 2.99, 22.38], [-2.47, -0.21, 22.38], [-4.02, 6.0, 24.44], [-4.51, 2.78, 24.47], [-6.43, 2.84, 26.62], [-2.38, -0.25, 26.51], [-0.25, 0.09, 28.43], [-4.48, 2.66, 28.62], [-8.94, 0.07, 7.96], [-9.13, -3.24, 7.7], [-2.24, 2.94, 9.58], [-11.16, -0.22, 9.77], [-8.73, 0.08, 12.04], [-9.1, -3.21, 11.96], [-2.04, 2.99, 14.03], [-11.11, -0.21, 14.03], [-8.66, -0.01, 16.11], [-9.09, -3.21, 16.11], [-2.04, 2.99, 18.2], [-11.11, -0.21, 18.2], [-8.66, -0.01, 20.29], [-9.09, -3.21, 20.29], [-2.04, 2.99, 22.38], [-11.11, -0.21, 22.38], [-8.73, 0.07, 24.45], [-9.07, -3.2, 24.44], [-10.89, -3.03, 26.57], [-11.13, -0.18, 26.57], [-8.28, 0.3, 29.01], [-9.1, -3.21, 28.6], [-4.62, 0.07, 7.96], [-8.85, 2.76, 7.7], [-6.84, -3.07, 9.58], [-6.84, -0.22, 9.77], [-4.41, 0.08, 12.04], [-4.78, -3.21, 11.96], [-6.64, -3.01, 14.03], [-6.79, -0.21, 14.03], [-4.34, -0.01, 16.11], [-8.81, 2.79, 16.11], [-6.64, -3.01, 18.2], [-6.79, -0.21, 18.2], [-4.34, -0.01, 20.29], [-4.77, -3.21, 20.29], [-6.64, -3.01, 22.38], [-6.79, -0.21, 22.38], [-4.39, 0.02, 24.36], [-4.8, -3.2, 24.45], [-6.87, -3.09, 26.73], [-6.88, -0.19, 26.64], [-4.35, -0.21, 28.32], [-4.92, -3.12, 28.64], [-9.47, -0.7, 52.74], [-9.28, -2.75, 51.46], [-7.76, 0.46, 51.48], [-2.37, 1.9, 51.0], [-6.97, -1.19, 49.88], [-3.17, 3.54, 49.42], [-4.99, 0.14, 49.36], [-10.12, -1.13, 48.69], [-5.73, 1.82, 47.77], [-9.4, -2.83, 47.12], [-7.67, 0.52, 47.04], [-2.45, 1.84, 46.5], [-6.9, -1.16, 45.45], [-3.21, 3.51, 44.9], [-4.93, 0.18, 44.86], [-10.16, -1.15, 44.31], [-5.7, 1.85, 43.27], [-9.4, -2.82, 42.72], [-7.67, 0.52, 42.67], [-2.45, 1.84, 42.13], [-6.9, -1.16, 41.08], [-3.21, 3.51, 40.53], [-4.93, 0.18, 40.48], [-10.16, -1.15, 39.93], [-5.7, 1.85, 38.9], [-9.4, -2.82, 38.35], [-7.67, 0.52, 38.3], [-2.45, 1.84, 37.75], [-6.9, -1.16, 36.7], [-3.22, 3.5, 36.14], [-4.92, 0.17, 36.09], [-10.19, -1.18, 35.43], [-5.64, 1.87, 34.52], [-9.4, -2.88, 33.88], [-7.67, 0.5, 33.86], [-2.53, 1.93, 33.26], [-6.93, -1.21, 32.32], [-3.14, 3.57, 31.75], [-4.93, 0.24, 31.76], [-6.23, 1.49, 30.21], [-7.45, -3.7, 52.74], [-11.3, 0.25, 51.46], [-5.74, -2.54, 51.48], [-4.39, 4.9, 51.0], [-8.99, 1.81, 49.88], [-1.15, 0.54, 49.42], [-7.01, 3.14, 49.36], [-8.1, -4.13, 48.69], [-3.71, -1.18, 47.77], [-11.42, 0.17, 47.12], [-5.65, -2.49, 47.04], [-4.46, 4.84, 46.5], [-8.92, 1.85, 45.45], [-1.19, 0.51, 44.9], [-6.95, 3.19, 44.86], [-8.15, -4.16, 44.31], [-3.68, -1.15, 43.27], [-11.41, 0.18, 42.72], [-5.65, -2.49, 42.67], [-4.46, 4.84, 42.13], [-8.92, 1.85, 41.08], [-1.19, 0.51, 40.53], [-6.95, 3.19, 40.48], [-8.15, -4.16, 39.93], [-3.68, -1.15, 38.9], [-11.41, 0.18, 38.35], [-5.65, -2.49, 38.3], [-4.46, 4.84, 37.75], [-8.92, 1.85, 36.7], [-1.21, 0.5, 36.17], [-6.95, 3.18, 36.09], [-8.17, -4.18, 35.51], [-3.64, -1.14, 34.52], [-11.47, 0.2, 33.88], [-5.66, -2.5, 33.9], [-4.43, 4.74, 33.27], [-8.99, 1.83, 32.33], [-1.32, 0.42, 31.65], [-6.89, 3.15, 31.75], [-3.04, -0.73, 30.6]], "largest_force_eV_per_A": 0.018}, "notes_on_the_results": {"warnings": ["The comparison with measurements had no search of the whole zone, and took every spin–orbit shift from r²SCAN, so it doesn't test how the edges of GeTe are found here."]}, "run_times": ["structure search with the learned potential PET-MAD and D3 (146 atoms): 241 s on 16 vCPUs (AMD EPYC).", "r²SCAN+rVV10 potentials and edges of a bulk crystal in our DFT code, 2 runs (2 to 8 atoms): 6 to 11 s each on 16 vCPUs (AMD EPYC, Intel Xeon).", "HSE06 band edges of a bulk crystal in our DFT code, 2 runs (2 to 8 atoms): 6 to 11 s each on 16 vCPUs (AMD EPYC).", "r²SCAN+rVV10 relaxation of a slab in our DFT code, 3 runs (66 to 146 atoms): 68 to 556 s each on 16 vCPUs (AMD EPYC, Intel Xeon).", "r²SCAN+rVV10 single point of a slab in our DFT code, 3 runs (66 to 146 atoms): 50 to 253 s each on 16 vCPUs (AMD EPYC, Intel Xeon).", "HSE06 band edges of GeTe, at listed points and over the zone, in our DFT code (2 atoms): 11 s on 16 vCPUs (AMD EPYC).", "HSE06 band edges of GeTe over the zone, without and with spin–orbit coupling, each started from r²SCAN, in our DFT code (2 atoms): 110 s on 16 vCPUs (Intel Xeon).", "HSE06 band edges of GeS, at listed points and over the zone, in our DFT code (8 atoms): 12 s on 16 vCPUs (AMD EPYC)."]}